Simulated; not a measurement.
{"reaction": "Sb(N(CH3)2)3 + SiH2Cl2 → Sb(N(CH3)2)2Cl + SiH2ClN(CH3)2", "what": "Exchange of ligands in the gas: N(CH3)2 on Sb changes places with Cl on the Si of SiH2Cl2.", "about": "One reaction of two uncharged molecules in the gas. The first is a precursor for atomic layer or chemical vapour deposition, a fragment of one or the product of its earlier exchanges, and the other a co-reactant, etchant, by-product or radical that it may meet. Such reactions run where doses overlap, and are only analogues of those on a surface. The reaction was listed by rule, so the same pair may react faster in another way, and its molecules may never have been made. Each is taken as a monomer, though some, such as BH3 and many of Al's, dimerise. Formulas show which atoms are joined, and no multiple bonds.", "method": {"program": "PySCF 2.15.1, in Gaussian basis sets with density fitting. Elements beyond Kr have scalar-relativistic core potentials, and lighter ones no relativity.", "search": "The learned potential OrbMol-v2 searched each molecule's shapes, conformers and spins. It sought the path from random guesses with the bonds half made, and by drawing the free molecules together, and followed each saddle down on both sides. Isomers of one complex are taken to interconvert freely.", "structures": "The lowest few forms of each molecule and the lowest path's saddles were relaxed in ωB97X-D3(BJ), in def2-TZVP with def2-SVP on C and H. So were that path's intermediates, and the reactants' complex and the deepest one where the potential binds them by over 34 kJ/mol, in one whole spin. That functional also gave the harmonic vibrations (by finite differences), the dipoles, the Mayer bond orders and the Hirshfeld charges, whose free atoms are spherical, spin-restricted Hartree–Fock ones.", "energies": "Single points on those structures in def2-TZVPD, with no counterpoise correction. ωB97M-V is the main method, and each molecule has the spin that is lowest in it. Open shells are unrestricted, and so is a singlet saddle, pair's complex or molecule with a partly filled d shell, where ωB97X-D3(BJ) finds that lower. Those states were tested for stability only in that functional, from which the others start. The d⁰ molecules of Cr, Ru and Os were tested too, unless a doubt says otherwise, but are taken as open shells only where all four functionals prefer that by 8 kJ/mol or more, since exact exchange favours it. Other singlet molecules are restricted and untested. r²SCAN has no exact exchange, and usually puts barriers too low. Spin–orbit coupling is left out, but for the levels of free O, OH and halogen atoms, which are from separate first-order PBE0 runs in our DFT code.", "thermal_terms": "Ideal gases at 1 bar, of rigid rotors with unscaled harmonic vibrations, each in one conformer. The entropy of modes under about 100 cm⁻¹ is damped by Grimme's formula. All the methods share these terms.", "rates": "Transition-state theory from the free reactants over each saddle, with Eckart's tunnelling. That is in series with their meeting, as hard spheres 5 Å across, and with the products' parting, by detailed balance with such a meeting (or for a single product, with its falling apart at kT/h). They're forward rates, in the limit of high pressure, with any complex in a steady state. An error of 10 kJ/mol changes one eightfold at 300 °C. The shared entropies' error can be tenfold too, and isn't in the spread."}, "known_errors": ["Against measurements on small molecules, ωB97M-V missed three of our five marks. Its reaction enthalpies are off by 7 kJ/mol on average (8%) in 27 cases with no transition metal, which passed, and by 20 (24%) in 14 with one, which missed. Its 16 rates of abstraction are off threefold on average, which passed. Its 12 other rates are off twentyfold, and their changes between like cases by 106%, which missed. The worst are its only two of transition metals: Ti(NMe2)4 with NH3 is ten million times too slow, for no known reason, and Fe(CO)4 with H2, which changes spin, 20,000 times too fast. Its 20 activation energies are off by 7 kJ/mol (42%), which missed. In that order CCSD(T), which lacks that Ti case, is off by 6%, 16%, elevenfold, eightfold and 21%. Four more cases have no calculated rate. Nearly all the rates are of silanes and germanes, and none is of Mo, W, Ru, Rh or Ir, nor of an exchange between centres, a silylation, an addition to an oxo or a transfer of O.", "In 47 random cases with a rate, most of them small, a separate search from other random starts gave one over ten times higher in 1 (2%), by 300,000 times, and over ten times lower in 2.", "DFT refines only the potential's lowest saddle for a stage, unless that fails. "], "molecules": {"Sb(N(CH3)2)3": {"spin": "singlet", "reacting_bonds": ["Sb–N 2.01 Å, order 0.89"], "charges_e": ["Sb +0.45"], "dipole_D": 0.31, "symmetry_number": 1}, "SiH2Cl2": {"spin": "singlet", "reacting_bonds": ["Si–Cl 2.04 Å, order 1.18"], "charges_e": ["Si +0.35"], "dipole_D": 1.23, "symmetry_number": 2}, "Sb(N(CH3)2)2Cl": {"spin": "singlet", "reacting_bonds": ["Sb–Cl 2.39 Å, order 0.91"], "charges_e": ["Sb +0.47"], "dipole_D": 2.34, "symmetry_number": 1}, "SiH2ClN(CH3)2": {"spin": "singlet", "reacting_bonds": ["Si–N 1.70 Å, order 1.21"], "charges_e": ["Si +0.36"], "dipole_D": 2.21, "symmetry_number": 1}}, "reaction_enthalpy_at_298_K_kJ_mol": {"ωB97M-V": -62.1, "PW6B95-D3(BJ)": -64.3, "PBE0-D3(BJ)": -63.3, "r²SCAN-D4": -63.2, "range": "2.2 kJ/mol, 3% of their mean size", "signs": "agree"}, "of_which_zero_point_kJ_mol": 2.6, "reaction_entropy_at_298_K_J_mol_K": 19.1, "ωB97M-V_reaction_free_energy_at_1_bar_kJ_mol": {"100 °C": -69.1, "200 °C": -70.8, "300 °C": -72.4, "400 °C": -74.0}, "paths": [{"whole_spin": "singlet", "tries": 280, "path": "The lowest found. A lower one may exist.", "stages": [{"saddle_between": "the reactants' complex and the products' complex, by descents on the potential, whose saddle is like this one", "imaginary_mode_cm-1": "150i", "enthalpy_over_the_free_reactants_at_298_K_kJ_mol": {"ωB97M-V": 6.0, "PW6B95-D3(BJ)": -0.3, "PBE0-D3(BJ)": 3.5, "r²SCAN-D4": 7.2, "range": "7.5 kJ/mol, of values near zero", "signs": "too near zero to tell"}, "of_which_zero_point_kJ_mol": 10.2, "entropy_at_298_K_J_mol_K": -209.3, "parting": ["Sb–N 2.22 Å, order 0.55", "Si–Cl 2.32 Å, order 0.72"], "forming": ["Sb–Cl 2.88 Å, order 0.27", "Si–N 1.92 Å, order 0.75"], "charge_on_the_first_reactants_atoms_e": 0.25, "structure_Å": "Sb 0.00 0.00 0.00; C -2.92 0.53 0.31; H -3.61 0.27 1.13; H -2.41 1.47 0.58; H -3.53 0.73 -0.59; N -1.94 -0.52 0.08; C -2.53 -1.79 -0.27; H -3.18 -1.72 -1.16; H -1.74 -2.53 -0.48; H -3.15 -2.19 0.55; C -1.23 0.27 -2.73; H -1.18 0.43 -3.82; H -1.58 1.19 -2.26; H -1.95 -0.54 -2.51; N 0.11 -0.09 -2.22; C 0.47 -1.42 -2.76; H -0.17 -2.20 -2.33; H 0.36 -1.41 -3.85; H 1.51 -1.65 -2.51; C 1.89 -2.43 0.24; H 1.86 -3.53 0.32; H 2.59 -2.05 1.00; H 2.30 -2.18 -0.74; N 0.53 -1.92 0.40; C 0.00 -2.36 1.69; H -0.98 -1.91 1.89; H 0.67 -2.12 2.54; H -0.13 -3.46 1.68; Cl 2.64 0.44 -1.06; Si 1.39 1.18 -2.87; H 0.70 1.07 -4.21; H 2.75 1.44 -3.43; Cl 0.65 2.93 -2.05"}], "lowest_complexes_found": [{"what": "the products' complex", "enthalpy_over_the_free_reactants_at_298_K_kJ_mol": {"ωB97M-V": -89.0, "PW6B95-D3(BJ)": -89.1, "PBE0-D3(BJ)": -88.3, "r²SCAN-D4": -82.1, "range": "7.0 kJ/mol, 8% of their mean size", "signs": "agree"}, "entropy_at_298_K_J_mol_K": -160.8, "parting": ["Sb–N 2.97 Å, order 0.07", "Si–Cl 3.95 Å, order 0.00"], "forming": ["Sb–Cl 2.37 Å, order 0.92", "Si–N 1.72 Å, order 1.04"], "charge_on_the_first_reactants_atoms_e": 0.18}, {"what": "the reactants' complex", "enthalpy_over_the_free_reactants_at_298_K_kJ_mol": {"ωB97M-V": -34.9, "PW6B95-D3(BJ)": -39.6, "PBE0-D3(BJ)": -34.5, "r²SCAN-D4": -28.5, "range": "11.1 kJ/mol, 32% of their mean size", "signs": "agree"}, "entropy_at_298_K_J_mol_K": -194.5, "parting": ["Sb–N 2.14 Å, order 0.63", "Si–Cl 2.10 Å, order 0.99"], "forming": ["Sb–Cl 3.20 Å, order 0.10", "Si–N 2.12 Å, order 0.49"], "charge_on_the_first_reactants_atoms_e": 0.26}]}], "rates": {"°C": [100, 200, 300, 400], "log10_rate_constant_cm3_per_molecule_and_s": {"ωB97M-V": [-18.2, -17.8, -17.5, -17.3], "PW6B95-D3(BJ)": [-17.3, -17.1, -16.9, -16.8], "PBE0-D3(BJ)": [-17.8, -17.5, -17.3, -17.1], "r²SCAN-D4": [-18.3, -17.9, -17.6, -17.4], "range": [1.0, 0.8, 0.7, 0.6]}, "ωB97M-V_log10_chance_per_collision": [-8.6, -8.3, -8.0, -7.8], "ωB97M-V_limited_at_300_°C_by": "a saddle", "ωB97M-V_tunnelling_factor_at_the_highest_saddle": [1.0, 1.0, 1.0, 1.0]}, "doubts": ["Some of these results are doubtful; see the notes after them."], "notes_on_the_results": {"doubts": ["On the potential the singlet saddle's descent towards the products stops in a strained form, about 46 kJ/mol over them. The way between the two wasn't sought, so the barrier may be higher.", "DFT didn't confirm the potential's lowest saddle for a stage of the singlet path, so the one given is from its next, which was up to 39 kJ/mol higher.", "Its highest saddle lies below the free reactants in electronic energy, where transition-state theory overstates the rate. No barrier was sought on the way into the complex before it."]}, "run_times": ["search over shapes, conformers and spins, with the learned potential OrbMol-v2 (28 atoms): 161 s on 16 vCPUs (AMD EPYC).", "ωB97X-D3(BJ) relaxations and vibrations, and single points in four functionals, in PySCF (28 atoms): 1,837 s on 16 vCPUs (AMD EPYC).", "search over shapes, conformers and spins, with the learned potential OrbMol-v2, 3 runs (5 to 20 atoms): 13 to 70 s each on 4 vCPUs (AMD EPYC, Intel Xeon).", "ωB97X-D3(BJ) relaxations and vibrations, and single points in four functionals, in PySCF (5 atoms): 66 s on 4 vCPUs (AMD EPYC).", "ωB97X-D3(BJ) relaxations and vibrations, and single points in four functionals, in PySCF, 2 runs (13 to 20 atoms): 227 to 2,877 s each on 8 vCPUs (Intel Xeon).", "search for a reaction's path, with the learned potential OrbMol-v2, 2 runs (33 atoms): 1,755 to 2,080 s each on 16 vCPUs (Intel Xeon).", "ωB97X-D3(BJ) saddle search and vibrations, and single points in four functionals, in PySCF (33 atoms): 10,916 s on 32 vCPUs (AMD EPYC).", "ωB97X-D3(BJ) relaxation of a complex, its vibrations, and single points in four functionals, in PySCF, 2 runs (33 atoms): 4,325 to 5,211 s each on 32 vCPUs (AMD EPYC)."]}